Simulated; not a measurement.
{"title": "Diffusion of Br through IrO₂, as an interstitial", "series": ["Br in conducting borides, oxides and phosphides, between the sites", "Light impurities in IrO₂, between the sites"], "method": "Plane-wave PAW DFT in VASP 6.6.1, in a neutral periodic cell of the ideal crystal, of fixed size, with no spin–orbit coupling. The supercells have no spin, though PBEsol tested the guest's main structures for a moment. The learned potentials PET-MAD-S 1.6 and PET-OMat-S 1.0 proposed structures and shaped the optimiser's steps, and give none of the values. r²SCAN relaxed them with quicker settings: a coarse 2×2×2 k-mesh, a smearing of 0.2 eV, a cutoff of 400 eV, and softer PAW datasets, some with fewer semicore shells. Those also gave the guest's force constants, by central differences with the host held still. Its final energies are single points at 500 eV, with the recommended or harder datasets, on a 5×5×5 mesh in the coarse mesh's density (Harris's energy), extrapolated from a smearing of 0.1 eV to none. For those each structure was given any symmetry that it had within 0.1 Å, and stretched to those datasets' lattice, which was relaxed at 800 eV. r²SCAN+rVV10, PBEsol and RPBE gave single points at those structures on the coarse mesh, stretched to each one's own lattice (for r²SCAN+rVV10 only to first order, by the pressure), and take r²SCAN's correction for the mesh and its force constants. Each relaxed its own gases and elements.", "search": "Between them the potentials found 41 forms and tried 176 paths. r²SCAN's runs on those that could matter numbered 83 for single points, 1 for relaxations and 12 for searches for saddles. Each new saddle that converged was followed down to its ends. Twenty random cases were searched again, harder and from another seed but with the same potentials. They gave no path that was over 0.02 eV (1%) lower. The guest may push out a host atom that stays near, but the crystal has no other defect. In a real film, grain boundaries are often much faster than the lattice.", "definitions": "A migration barrier is the highest saddle of the lowest path found on which the guest can travel without end in those directions, over its lowest form. Directions are on the conventional cell's three axes. The diffusivity is a lone interstitial's, from harmonic transition-state theory for each hop found, summed over the crystal's network of them. It counts only the guest's own vibrations, and leaves out the host's, tunnelling, recrossing, expansion, melting and changes of phase. The theory fails where a barrier is under a few kT, and an error of 0.1 eV is 0.75 decades at 400 °C. The activation energy and D₀ are those of the tangent to ln D against 1/kT. The permeability is the interstitials' steady flux times a film's thickness, with 1 bar of each named gas on one side and no guest on the other. It assumes a dilute solution, surfaces in equilibrium with the gases, and that no compound of the guest forms, so under a reactive gas it's only a coefficient, to be scaled down to the guest's real activity. A relaxation volume is the defect's swelling of the crystal at a fixed shape: the rise in the cell's pressure times its volume, over the bulk modulus for an even scaling of the perfect crystal. A free crystal's can differ much where the crystal is anisotropic or its atoms shift under pressure, and a small one even in sign. The strain energy is roughly what the even swelling would release, and hasn't been taken off.", "known_errors": "We found no sound measurement for this sort of guest and host, so these values are unchecked. In tests, a still finer mesh moved barriers by up to 0.04 eV (3%) in eight cases, harder datasets at 600 eV by up to 0.01 eV (1%) in six, and a self-consistent density by as much in five. The fine mesh's own correction can be 0.2 eV (about 10%), so the path that the coarse one chose may not be quite the lowest. The cell's size wasn't tested. Relaxation volumes come from the coarse mesh, and were up to 12% off for five interstitials, and probably about 20% for copper's vacancy, though one doubtful test gave 50%. A hop that seemed to lie well under the highest had only one single point, which can miss its top.", "host": {"name": "IrO₂", "structure": "rutile", "space_group": "P4_2/mnm (136)", "r²SCAN lattice constants, Å": [4.505, 4.505, 3.177], "r²SCAN bulk modulus, under a uniform stretch with no relaxation, GPa": 307, "supercell": "144 sites, about 13 Å or more from their images", "formation energy, eV per atom": {"r²SCAN": -0.89, "r²SCAN+rVV10": -0.94, "PBEsol": -0.85, "RPBE": -0.58}, "r²SCAN mean Bader charges, e": {"Ir": 1.75, "O": -0.87}}, "traps": "In r²SCAN, the Ir vacancy binds this guest by 5.80 eV. In r²SCAN, the O vacancy binds this guest by 6.30 eV. With vacancies in equilibrium, r²SCAN has at most about 10^-20 of the guests as interstitials at 400 °C. So a measured diffusivity would be that much lower, unless the guest moves faster with vacancies, which wasn't calculated. Such traps lower the effective diffusivity, but not the steady permeation by interstitials.", "values": {"migration barrier along [0 0 1], eV": {"static": {"r²SCAN": 0.45, "r²SCAN+rVV10": 0.49, "PBEsol": 0.52, "RPBE": 0.39}, "with zero-point energies": {"r²SCAN": 0.45, "r²SCAN+rVV10": 0.49, "PBEsol": 0.51, "RPBE": 0.39}}, "migration barrier in all three dimensions, eV": {"static": {"r²SCAN": 1.3, "r²SCAN+rVV10": 1.37, "PBEsol": 1.47, "RPBE": 1.14}, "with zero-point energies": {"r²SCAN": 1.3, "r²SCAN+rVV10": 1.38, "PBEsol": 1.48, "RPBE": 1.15}}, "agreement": "r²SCAN, r²SCAN+rVV10, PBEsol and RPBE put the lowest static barrier from 0.39 to 0.52 eV, a spread of 29% of r²SCAN's value.", "diffusivity in the fastest direction": {"direction, in r²SCAN at 400 °C": "along [0 0 1]", "log₁₀ D, with D in m²/s": {"100 °C": {"r²SCAN": -12.8, "r²SCAN+rVV10": -13.4, "PBEsol": -13.7, "RPBE": -12.0}, "400 °C": {"r²SCAN": -10.1, "r²SCAN+rVV10": -10.4, "PBEsol": -10.6, "RPBE": -9.7}, "800 °C": {"r²SCAN": -8.9, "r²SCAN+rVV10": -9.0, "PBEsol": -9.2, "RPBE": -8.6}}, "activation energy at 400 °C, eV": {"r²SCAN": 0.45, "r²SCAN+rVV10": 0.49, "PBEsol": 0.52, "RPBE": 0.39}, "log₁₀ D₀ at 400 °C, with D₀ in m²/s": {"r²SCAN": -6.7, "r²SCAN+rVV10": -6.7, "PBEsol": -6.7, "RPBE": -6.7}}, "diffusivity in the slowest direction": {"direction, in r²SCAN at 400 °C": "within the (0 0 1) plane", "log₁₀ D, with D in m²/s": {"100 °C": {"r²SCAN": -24.6, "r²SCAN+rVV10": -25.6, "PBEsol": -26.9, "RPBE": -22.5}, "400 °C": {"r²SCAN": -16.8, "r²SCAN+rVV10": -17.3, "PBEsol": -18.1, "RPBE": -15.7}, "800 °C": {"r²SCAN": -13.2, "r²SCAN+rVV10": -13.5, "PBEsol": -14.0, "RPBE": -12.6}}, "activation energy at 400 °C, eV": {"r²SCAN": 1.29, "r²SCAN+rVV10": 1.37, "PBEsol": 1.46, "RPBE": 1.11}, "log₁₀ D₀ at 400 °C, with D₀ in m²/s": {"r²SCAN": -7.1, "r²SCAN+rVV10": -7.1, "PBEsol": -7.1, "RPBE": -7.4}}, "log₁₀ of the permeability in the fastest direction, in atoms m⁻¹ s⁻¹": {"under Br₂": {"100 °C": {"r²SCAN": -91.1, "r²SCAN+rVV10": -87.0, "PBEsol": -82.4, "RPBE": -91.6}, "400 °C": {"r²SCAN": -42.8, "r²SCAN+rVV10": -40.6, "PBEsol": -38.0, "RPBE": -43.1}, "800 °C": {"r²SCAN": -20.4, "r²SCAN+rVV10": -19.0, "PBEsol": -17.4, "RPBE": -20.6}}, "under HBr and H₂": {"100 °C": {"r²SCAN": -98.8, "r²SCAN+rVV10": -94.6, "PBEsol": -90.0, "RPBE": -98.5}, "400 °C": {"r²SCAN": -47.3, "r²SCAN+rVV10": -45.0, "PBEsol": -42.4, "RPBE": -47.1}, "800 °C": {"r²SCAN": -23.3, "r²SCAN+rVV10": -21.9, "PBEsol": -20.3, "RPBE": -23.2}}}}, "the lowest form, in r²SCAN": {"form": "The guest lies 1.82 Å from the nearest site, which is one of O.", "guest's nearest atoms' distances, Å": {"O": [2.33, 2.33, 2.33, 2.33, 2.91, 2.91, 2.91, 2.91], "Ir": [2.47, 2.47, 2.47, 2.47]}, "guest's Bader charge, e": 0.32, "guest's Bader volume, Å³": 14.2, "quanta of the guest's vibrations, meV": [18, 28, 28], "relaxation volume, Å³": 10.7, "strain energy of the fixed cell, eV": 0.07, "atoms around the guest (x y z from it, Å)": "O 1.78 1.24 -0.86; O -1.78 -1.24 -0.86; O -1.24 1.78 0.86; O 1.24 -1.78 0.86; Ir -0.03 2.34 -0.79; Ir 0.03 -2.34 -0.79; Ir -2.34 -0.03 0.79; Ir 2.34 0.03 0.79; O 0.90 -1.40 -2.38; O -0.90 1.40 -2.38; O 1.40 0.90 2.38; O -1.40 -0.90 2.38; Ir 2.31 0.04 -2.40; Ir -2.31 -0.04 -2.40; Ir -0.04 2.31 2.40; Ir 0.04 -2.31 2.40; O -3.17 0.83 -0.81; O 3.17 -0.83 -0.81; O 0.83 3.17 0.81; O -0.83 -3.17 0.81"}, "the highest saddle for travel along [0 0 1], in r²SCAN": {"on a hop in which": "the guest moves 1.59 Å", "form": "The guest lies 1.41 Å from the nearest site, which is one of O.", "guest's nearest atoms' distances, Å": {"O": [2.07, 2.12, 2.5, 2.5, 2.61, 2.61], "Ir": [2.4, 2.43, 2.61, 2.61]}, "guest's Bader charge, e": 0.47, "guest's Bader volume, Å³": 13.8, "quanta of the guest's vibrations across the path, meV": [28, 35], "relaxation volume, Å³": 12.8, "strain energy of the fixed cell, eV": 0.1, "atoms around the guest (x y z from it, Å)": "O 1.38 -1.54 0.00; O -1.03 1.86 0.00; Ir -2.39 0.21 0.00; Ir 2.41 0.33 0.00; O -1.67 -0.85 -1.66; O -1.67 -0.85 1.66; O 1.56 1.30 -1.63; O 1.56 1.30 1.63; Ir 0.01 -2.06 -1.61; Ir 0.01 -2.06 1.61; O -0.82 -2.92 0.00; Ir 0.01 2.59 -1.61; Ir 0.01 2.59 1.61; O 0.87 -1.11 -3.17; O 0.87 -1.11 3.17"}, "the highest saddle for travel in all three dimensions, in r²SCAN": {"on a hop in which": "an atom of O moves 1.64 Å", "form": "The guest is on a site of O, 0.53 Å from its centre. Site with no atom of its own within 0.7 Å: O (3.0 Å from the guest). An atom of O (2.7 Å from the guest) lies off the sites, or shares one. An atom of O (3.5 Å from the guest) lies off the sites, or shares one.", "guest's nearest atoms' distances, Å": {"Ir": [2.25, 2.28, 2.28], "O": [2.65, 2.65, 2.66, 2.66, 2.68, 2.72, 2.81]}, "guest's Bader charge, e": 0.04, "guest's Bader volume, Å³": 15.8, "quanta of the guest's vibrations, meV": [23, 37, 46], "relaxation volume, Å³": 16.0, "strain energy of the fixed cell, eV": 0.16, "atoms around the guest (x y z from it, Å)": "Ir -1.93 1.16 -0.01; Ir 0.65 -1.38 1.70; Ir 0.67 -1.38 -1.69; O 1.46 -2.21 0.01; O -0.90 1.90 1.61; O 2.11 0.00 -1.63; O -1.97 -1.15 -1.38; O 2.11 -0.01 1.65; O -0.95 1.98 -1.60; O 1.50 2.37 0.00; Ir 2.89 0.93 0.01; O -2.62 0.13 1.58; O -0.25 -0.43 -3.21; O -0.79 -2.72 1.61; O -0.25 -0.46 3.22; O -0.74 -2.79 -1.61"}, "path": {"about": "These hops can be repeated without end, with any steps between forms that differ by under 0.35 Å, which are taken to have no barrier and aren't listed. Energies here are r²SCAN's with the quicker settings, which can be 0.1 eV or more off, over form A, which is the lowest. A form with no energy wasn't fully relaxed in DFT, and its shape may be a learned potential's.", "forms": {"A": {"energy, eV": 0.0, "form": "The guest lies 1.82 Å from the nearest site, which is one of O.", "guest's nearest atoms' distances, Å": {"O": [2.33, 2.33, 2.33, 2.33, 2.91, 2.91, 2.91, 2.91], "Ir": [2.47, 2.47, 2.47, 2.47]}}}, "hops": [{"from": "A", "to": "A", "in which": "the guest moves 1.59 Å", "top, eV": 0.45}]}, "notes_on_the_results": {"doubts": ["At a limiting saddle it's mostly the host's atoms that move, so its prefactor assumes a quantum of 20 meV for them."]}, "run_times": ["a perfect crystal, relaxed in r²SCAN in VASP, 3 runs (1 to 6 atoms): 86 to 685 s each on 32 vCPUs (AMD EPYC, Intel Xeon).", "a perfect crystal, relaxed in PBEsol in VASP, 2 runs (1 to 6 atoms): 42 to 514 s each on 32 vCPUs (AMD EPYC).", "a perfect crystal, relaxed in RPBE in VASP, 2 runs (1 to 6 atoms): 52 to 470 s each on 32 vCPUs (AMD EPYC).", "a perfect crystal, relaxed in r²SCAN+rVV10 in VASP, 2 runs (1 to 6 atoms): 92 to 683 s each on 32 vCPUs (AMD EPYC).", "a reference gas, relaxed in r²SCAN in VASP, with its vibrations, 4 runs (2 atoms): 171 to 478 s each on 16 vCPUs (AMD EPYC).", "a reference gas, relaxed in PBEsol in VASP, with its vibrations, 4 runs (2 atoms): 78 to 297 s each on 16 vCPUs (AMD EPYC).", "a reference gas, relaxed in RPBE in VASP, with its vibrations, 4 runs (2 atoms): 80 to 297 s each on 16 vCPUs (AMD EPYC).", "a reference gas, relaxed in r²SCAN+rVV10 in VASP, with its vibrations, 4 runs (2 atoms): 389 to 1,077 s each on 16 vCPUs (AMD EPYC).", "single points in r²SCAN and r²SCAN+rVV10 in VASP, with Bader charges by critic2, and r²SCAN's levels on the fine mesh, 8 runs (144 to 145 atoms): 5,288 to 15,639 s each on 32 vCPUs (AMD EPYC, Intel Xeon).", "a PBEsol single point in VASP, on the coarse mesh, 8 runs (144 to 145 atoms): 1,157 to 1,683 s each on 16 vCPUs (AMD EPYC, Intel Xeon).", "a RPBE single point in VASP, on the coarse mesh, 8 runs (144 to 145 atoms): 1,130 to 2,235 s each on 16 vCPUs (AMD EPYC, Intel Xeon).", "a search for forms and paths with the learned potential PET-MAD-S 1.6, which only proposes structures (145 atoms): 3,384 s on 8 vCPUs (AMD EPYC).", "a search for forms and paths with the learned potential PET-OMat-S 1.0, which only proposes structures (145 atoms): 1,317 s on 8 vCPUs (Intel Xeon).", "the choice of the next runs, with any further paths from the learned potential PET-MAD-S 1.6, 8 runs: 2 to 1,130 s each on 4 vCPUs (AMD EPYC, Intel Xeon).", "a r²SCAN single point in VASP, to screen a proposed structure, 83 runs (145 atoms): 864 to 5,824 s each on 16 vCPUs (AMD EPYC, Intel Xeon).", "a r²SCAN relaxation in VASP, with the guest's force constants (145 atoms): 5,912 s on 32 vCPUs (AMD EPYC).", "a r²SCAN search for a saddle in VASP, with the guest's force constants and a descent to its ends, 11 runs (145 atoms): 3,792 to 14,105 s each on 32 vCPUs (AMD EPYC, Intel Xeon).", "a r²SCAN search for a saddle in VASP, from an elastic band, with the guest's force constants and a descent to its ends (145 atoms): 44,179 s on 32 vCPUs (AMD EPYC).", "the choice of the next runs, with any further paths from the learned potential PET-MAD-S 1.6, 5 runs: 4 to 400 s each on 16 vCPUs (AMD EPYC 9755, Intel Xeon 6975P-C).", "PBEsol single points in VASP, with and without spin, 2 runs (145 atoms): 2,491 to 2,515 s each on 16 vCPUs (AMD EPYC)."]}